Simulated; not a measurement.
{"material": "amorphous Si₆₁Al₂₉Ti₁₀ oxide", "family": "silicate, aluminate and oxynitride glasses", "design": {"Al": 29, "Mg": 0, "Sr": 0, "La": 0, "Y": 0, "Sc": 0, "Ta": 0, "Ti": 10, "nitrogen": 0}, "nominal_atomic_percent": {"Si": 21.37, "Al": 10.16, "Ti": 3.5, "O": 64.97}, "method": "One small cell of this glass, which a learned potential quenched from the melt. r²SCAN in the DFT code relaxed the atoms without spin, in a cell whose volume the potential had set, and HSE06 was run on the result. A gap lies between a cell's highest filled and lowest empty levels at Γ, so tail and defect states count. The formation energy is from the elements' crystals and O₂ and N₂ molecules, with no correction. The quench is many orders of magnitude faster than any real melt's, and the glass has no hydrogen or pores, so a deposited film may be denser or lighter. This composition may crystallise or unmix when it is really melted.", "check_against_measurements": "None of these values has been checked against measurements.", "atoms_in_the_cell": {"Al": 8, "O": 50, "Si": 17, "Ti": 2}, "shows_crystalline_order": false, "formation_energy_ev_per_atom": -2.972, "r2scan_gap_ev": 3.078, "hse06_gap_ev": 4.479, "relaxation": {"converged": true, "steps": 5, "energy_change_ev": -0.083, "largest_force_left_ev_per_angstrom": 0.052}, "structure_from_the_learned_potential": {"cubic_cell_side_angstrom": 10.372, "positions_angstrom": {"Al": [[8.329, 9.427, 8.978], [5.752, 1.396, 1.405], [1.829, 3.646, 8.191], [10.202, 1.153, 7.237], [1.785, 5.127, 5.791], [3.939, 6.242, 1.336], [2.915, 1.867, 2.483], [2.717, 7.718, 5.296]], "O": [[6.11, 6.017, 5.087], [4.574, 6.085, 2.941], [4.009, 1.574, 5.431], [1.382, 1.015, 6.375], [0.396, 2.489, 8.424], [5.21, 10.148, 1.121], [4.579, 5.033, 0.217], [4.503, 6.961, 8.207], [0.786, 3.526, 2.294], [6.69, 1.97, 4.757], [10.027, 5.672, 1.649], [1.304, 5.273, 7.55], [5.22, 7.484, 0.468], [7.895, 4.112, 5.472], [3.224, 8.324, 1.381], [9.5, 10.244, 8.11], [7.028, 5.44, 8.569], [3.373, 5.967, 5.275], [0.81, 8.503, 2.323], [2.242, 5.771, 1.415], [8.721, 6.56, 5.4], [1.983, 7.609, 9.013], [9.838, 1.714, 0.535], [9.353, 2.502, 3.935], [9.35, 10.367, 2.521], [7.421, 1.571, 1.747], [7.679, 5.9, 0.625], [3.27, 3.359, 9.015], [2.368, 3.428, 6.426], [8.272, 9.975, 0.198], [0.799, 4.075, 10.22], [0.587, 4.434, 4.766], [3.053, 3.041, 1.248], [8.654, 7.776, 2.356], [2.357, 0.292, 2.171], [7.109, 8.213, 8.747], [5.311, 2.46, 0.135], [8.662, 3.689, 9.658], [1.108, 6.889, 5.371], [2.884, 8.728, 3.949], [3.049, 8.536, 6.768], [9.553, 6.155, 9.261], [4.719, 1.751, 2.951], [3.941, 9.269, 9.309], [8.878, 1.826, 6.358], [7.859, 5.416, 3.186], [4.755, 3.866, 4.502], [9.799, 8.775, 4.554], [1.883, 2.248, 4.072], [10.034, 7.881, 7.156]], "Si": [[4.729, 5.488, 4.395], [8.683, 0.745, 1.236], [8.201, 2.56, 5.134], [5.137, 2.295, 4.46], [4.075, 3.486, 0.037], [10.053, 2.904, 9.87], [0.993, 4.822, 1.336], [2.436, 1.971, 5.667], [9.966, 7.547, 5.574], [3.362, 8.127, 8.275], [9.728, 8.87, 2.915], [2.304, 9.11, 2.512], [4.45, 8.947, 0.458], [7.643, 5.539, 4.795], [0.435, 3.186, 3.807], [8.245, 5.243, 9.597], [8.558, 6.211, 1.971]], "Ti": [[0.535, 6.803, 8.313], [6.017, 6.844, 9.181]]}}, "structure_relaxed_by_dft": {"cubic_cell_side_angstrom": 10.372, "positions_angstrom": {"Al": [[8.258, 9.456, 8.988], [5.768, 1.411, 1.39], [1.845, 3.623, 8.194], [10.184, 1.14, 7.236], [1.793, 5.117, 5.78], [3.959, 6.243, 1.325], [2.923, 1.877, 2.465], [2.721, 7.719, 5.308]], "O": [[6.121, 6.037, 5.073], [4.569, 6.062, 2.941], [3.997, 1.561, 5.412], [1.364, 1.009, 6.358], [0.387, 2.481, 8.419], [5.219, 10.164, 1.1], [4.588, 5.049, 0.19], [4.483, 6.947, 8.199], [0.765, 3.52, 2.28], [6.691, 1.956, 4.753], [10.04, 5.681, 1.638], [1.295, 5.248, 7.54], [5.216, 7.492, 0.466], [7.888, 4.115, 5.464], [3.239, 8.323, 1.406], [9.45, 10.253, 8.12], [7.018, 5.453, 8.604], [3.394, 5.972, 5.29], [0.828, 8.498, 2.337], [2.253, 5.756, 1.403], [8.736, 6.565, 5.38], [1.981, 7.539, 9.046], [9.821, 1.698, 0.504], [9.346, 2.502, 3.943], [9.378, 0.003, 2.517], [7.433, 1.586, 1.767], [7.681, 5.938, 0.631], [3.287, 3.352, 9.011], [2.365, 3.412, 6.414], [8.22, 9.973, 0.22], [0.813, 4.06, 10.21], [0.586, 4.428, 4.759], [3.088, 3.061, 1.252], [8.672, 7.789, 2.375], [2.363, 0.293, 2.182], [7.047, 8.243, 8.752], [5.346, 2.485, 0.126], [8.66, 3.702, 9.674], [1.117, 6.879, 5.352], [2.893, 8.735, 3.97], [2.985, 8.52, 6.803], [9.553, 6.171, 9.282], [4.726, 1.771, 2.939], [3.913, 9.248, 9.324], [8.863, 1.832, 6.365], [7.875, 5.418, 3.183], [4.776, 3.864, 4.499], [9.831, 8.794, 4.563], [1.876, 2.25, 4.059], [10.058, 7.867, 7.152]], "Si": [[4.743, 5.485, 4.396], [8.677, 0.744, 1.245], [8.191, 2.559, 5.138], [5.137, 2.284, 4.452], [4.103, 3.495, 0.03], [10.051, 2.907, 9.863], [1.004, 4.816, 1.317], [2.431, 1.955, 5.652], [9.986, 7.545, 5.567], [3.338, 8.111, 8.303], [9.75, 8.875, 2.923], [2.318, 9.107, 2.525], [4.45, 8.959, 0.471], [7.645, 5.544, 4.784], [0.423, 3.188, 3.797], [8.242, 5.256, 9.617], [8.572, 6.225, 1.974]], "Ti": [[0.541, 6.769, 8.302], [5.982, 6.85, 9.186]]}}, "run_times": ["a learned potential's quench at 7 K/ps in LAMMPS, 4 melts to a run, 4 runs (397 to 402 atoms): 4,614 to 5,121 s each on 4 vCPUs (AMD EPYC).", "a learned potential's quench of 6 small cells in LAMMPS (80 atoms): 282 s on 4 vCPUs (AMD EPYC).", "r²SCAN relaxation, 6 runs (77 to 80 atoms): 25 to 66 s each on 16 vCPUs (AMD EPYC, Intel Xeon).", "r²SCAN single point, 6 runs (77 to 80 atoms): 8 to 13 s each on 16 vCPUs (AMD EPYC).", "HSE06 single point, 6 runs (77 to 80 atoms): 17 to 24 s each on 16 vCPUs (AMD EPYC, Intel Xeon)."]}